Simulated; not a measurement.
{"material": "amorphous Si₆₄Sc₂₇Y₉ oxide", "family": "silicate, aluminate and oxynitride glasses", "design": {"Al": 0, "Mg": 0, "Sr": 0, "La": 0, "Y": 9, "Sc": 27, "Ta": 0, "Ti": 0, "nitrogen": 0}, "nominal_atomic_percent": {"Si": 22.7, "Sc": 9.57, "Y": 3.19, "O": 64.54}, "method": "One small cell of this glass, which a learned potential quenched from the melt. r²SCAN in the DFT code relaxed the atoms without spin, in a cell whose volume the potential had set, and HSE06 was run on the result. A gap lies between a cell's highest filled and lowest empty levels at Γ, so tail and defect states count. The formation energy is from the elements' crystals and O₂ and N₂ molecules, with no correction. The quench is many orders of magnitude faster than any real melt's, and the glass has no hydrogen or pores, so a deposited film may be denser or lighter. This composition may crystallise or unmix when it is really melted.", "check_against_measurements": "None of these values has been checked against measurements.", "atoms_in_the_cell": {"O": 51, "Sc": 8, "Si": 18, "Y": 2}, "shows_crystalline_order": false, "formation_energy_ev_per_atom": -3.164, "r2scan_gap_ev": 4.63, "hse06_gap_ev": 5.988, "relaxation": {"converged": true, "steps": 7, "energy_change_ev": -0.101, "largest_force_left_ev_per_angstrom": 0.05}, "structure_from_the_learned_potential": {"cubic_cell_side_angstrom": 10.331, "positions_angstrom": {"O": [[9.932, 9.026, 2.743], [6.839, 8.765, 6.365], [3.803, 4.185, 5.73], [9.63, 4.357, 4.225], [1.108, 7.208, 9.47], [6.664, 0.371, 4.741], [3.452, 9.146, 9.49], [1.27, 0.657, 8.276], [2.643, 5.555, 7.782], [8.937, 0.6, 1.223], [9.274, 2.446, 9.342], [7.548, 5.887, 0.418], [8.703, 6.858, 8.14], [4.181, 1.469, 10.228], [5.413, 7.794, 0.447], [9.424, 6.49, 1.923], [1.571, 2.61, 10.241], [1.23, 4.507, 5.656], [4.965, 6.464, 5.204], [4.821, 7.371, 8.327], [9.201, 8.777, 0.063], [5.848, 3.496, 0.699], [2.607, 0.996, 6.075], [6.571, 2.041, 8.984], [0.276, 4.739, 0.014], [10.088, 1.165, 3.541], [4.457, 3.776, 8.976], [9.923, 2.969, 1.633], [2.935, 8.61, 6.554], [7.694, 2.275, 2.882], [0.221, 2.218, 6.26], [6.856, 7.367, 2.548], [6.197, 4.052, 4.713], [1.386, 9.59, 4.585], [7.556, 4.93, 2.979], [4.205, 9.727, 4.764], [1.98, 5.603, 2.619], [8.313, 3.203, 5.649], [7.944, 5.819, 5.619], [2.239, 3.09, 7.608], [5.499, 9.556, 2.548], [7.108, 4.747, 7.934], [9.092, 9.664, 5.184], [4.114, 7.266, 2.543], [4.419, 4.778, 3.14], [3.664, 5.448, 0.585], [6.152, 9.627, 9.107], [4.843, 1.664, 3.335], [9.569, 4.51, 7.217], [8.009, 0.731, 7.147], [1.128, 10.116, 0.88]], "Sc": [[2.53, 7.605, 8.336], [2.555, 4.329, 9.537], [9.623, 6.755, 9.938], [7.995, 2.83, 7.695], [5.065, 8.049, 6.272], [2.389, 0.613, 9.964], [0.204, 4.939, 2.433], [5.95, 3.147, 2.668]], "Si": [[5.463, 8.032, 2.067], [0.021, 3.116, 0.008], [5.251, 2.568, 9.791], [1.521, 1.679, 7.085], [4.83, 4.946, 4.763], [2.711, 9.825, 5.483], [5.326, 0.238, 3.833], [4.983, 8.632, 9.428], [7.829, 6.2, 1.972], [2.492, 4.409, 6.631], [7.863, 4.487, 4.613], [7.661, 10.068, 5.884], [9.995, 9.595, 1.217], [9.089, 1.749, 2.401], [3.495, 5.795, 2.173], [8.31, 5.631, 7.214], [10.063, 3.736, 5.779], [10.207, 9.938, 4.066]], "Y": [[8.003, 0.205, 9.327], [5.753, 5.492, 9.613]]}}, "structure_relaxed_by_dft": {"cubic_cell_side_angstrom": 10.331, "positions_angstrom": {"O": [[9.891, 9.035, 2.735], [6.831, 8.768, 6.359], [3.836, 4.234, 5.749], [9.654, 4.397, 4.261], [1.051, 7.303, 9.414], [6.688, 0.371, 4.716], [3.421, 9.113, 9.5], [1.331, 0.661, 8.271], [2.631, 5.543, 7.824], [8.909, 0.612, 1.202], [9.291, 2.463, 9.321], [7.536, 5.865, 0.441], [8.653, 6.855, 8.166], [4.176, 1.465, 10.201], [5.419, 7.791, 0.447], [9.422, 6.488, 1.939], [1.561, 2.63, 10.227], [1.269, 4.496, 5.671], [5.014, 6.494, 5.191], [4.844, 7.387, 8.32], [9.153, 8.762, 0.079], [5.831, 3.472, 0.728], [2.599, 1.006, 6.031], [6.598, 2.048, 9.01], [0.254, 4.769, 0.011], [10.052, 1.156, 3.524], [4.507, 3.77, 8.967], [9.911, 2.982, 1.624], [2.926, 8.634, 6.545], [7.669, 2.256, 2.858], [0.229, 2.231, 6.296], [6.824, 7.322, 2.561], [6.211, 4.056, 4.731], [1.385, 9.6, 4.554], [7.602, 4.914, 2.997], [4.224, 9.728, 4.78], [1.967, 5.563, 2.6], [8.341, 3.209, 5.654], [7.946, 5.825, 5.639], [2.294, 3.079, 7.605], [5.503, 9.533, 2.554], [7.129, 4.713, 7.936], [9.107, 9.65, 5.197], [4.078, 7.26, 2.526], [4.429, 4.792, 3.15], [3.679, 5.42, 0.588], [6.108, 9.649, 9.12], [4.837, 1.635, 3.301], [9.59, 4.54, 7.222], [8.007, 0.711, 7.14], [1.085, 10.118, 0.868]], "Sc": [[2.498, 7.617, 8.321], [2.609, 4.262, 9.544], [9.615, 6.759, 9.927], [8.006, 2.81, 7.701], [5.051, 8.072, 6.277], [2.382, 0.597, 9.975], [0.178, 4.932, 2.436], [5.936, 3.138, 2.682]], "Si": [[5.445, 8.007, 2.071], [0.013, 3.152, 10.326], [5.266, 2.557, 9.808], [1.552, 1.685, 7.08], [4.865, 4.977, 4.765], [2.707, 9.831, 5.462], [5.337, 0.228, 3.826], [4.963, 8.63, 9.44], [7.826, 6.183, 1.989], [2.524, 4.417, 6.652], [7.881, 4.492, 4.638], [7.666, 10.055, 5.87], [9.956, 9.603, 1.21], [9.071, 1.758, 2.376], [3.482, 5.779, 2.167], [8.313, 5.627, 7.226], [10.092, 3.752, 5.797], [10.2, 9.936, 4.05]], "Y": [[7.972, 0.183, 9.319], [5.772, 5.511, 9.593]]}}, "run_times": ["a learned potential's quench at 7 K/ps in LAMMPS, 4 melts to a run, 4 runs (398 to 403 atoms): 3,830 to 3,893 s each on 4 vCPUs (AMD EPYC).", "a learned potential's quench of 6 small cells in LAMMPS (79 atoms): 213 s on 4 vCPUs (AMD EPYC).", "r²SCAN relaxation, 6 runs (79 atoms): 26 to 75 s each on 16 vCPUs (Intel Xeon).", "r²SCAN single point, 6 runs (79 atoms): 6 to 10 s each on 16 vCPUs (Intel Xeon).", "HSE06 single point, 6 runs (79 atoms): 14 to 31 s each on 16 vCPUs (Intel Xeon)."]}